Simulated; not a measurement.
{"series": "Diffusion of Si along the Σ5 (210)[001] symmetric tilt boundary of metals", "what_changes": "the host", "about": "These values are gathered from the members' own records, and the series may have further members that aren't given here. A pair of members is compared in the methods that have both. The methods disagree on it if two put it in opposite orders, each by more than any stated margin, and it's otherwise too close to tell if one is within that margin. Signs are counted likewise. A percentage is null where the mean size is within the margin. Agreement between methods doesn't show that they're right.", "quantities": [{"quantity": "activation energy in the easiest direction, in eV", "methods_and_checks": ["r²SCAN forms and saddles in the DFT code, from a learned potential's search, with the other methods as single points on those structures, scaled to their own lattices. They're at 0 K, with one defect in a small periodic cell. Each activation energy counts from the lowest state in its own cell, so a boundary that binds the mover can have a higher one than the crystal and still carry more. H, B, C, N and O were made to travel only as interstitials. This sort missed its lab check, of activation energies in metals. Differences between guests in one metal were off by 0.41 eV, or 148% of their measured size. Differences between metals' self-diffusion were off by 0.50 eV, or 54% of their measured size. Most guests' measurements are of the triple product, which includes segregation, and were compared with the route's top over the guest in the perfect crystal. The median of three of our higher-energy boundaries stood for a polycrystal. Each was taken in its easiest direction, though a real polycrystal needs the harder ones too."], "members": [{"member": "Al (fcc)", "r²SCAN": 0.62, "PBEsol": 0.5, "RPBE": 0.46}, {"member": "Cu (fcc)", "r²SCAN": 0.87, "PBEsol": 0.84, "RPBE": 0.74}, {"member": "Mo (bcc)", "note": "For Si as an interstitial, or on a site beside an interstitial Mo atom, at the boundary: in this narrow cell it can travel through its periodic image, by a closed row of displaced atoms or by leaving a part of itself behind, which is no lone defect's route. Such forms, and the hops whose proposed paths do so, were set aside. ", "r²SCAN": 2.48, "PBEsol": 2.42, "RPBE": 2.29}, {"member": "Rh (fcc)", "note": "For Si in place of Rh, with one Rh vacancy, at the boundary: in this narrow cell it can travel through its periodic image, by a closed row of displaced atoms or by leaving a part of itself behind, which is no lone defect's route. Such forms, and the hops whose proposed paths do so, were set aside. ", "r²SCAN": 1.48, "PBEsol": 1.59, "RPBE": 1.33}, {"member": "Ag (fcc)", "note": "For Si as an interstitial, or on a site beside an interstitial Ag atom, at the boundary: its highest hop along [1-20] moves 5 atoms at once, by 8.2 Å in all, in a cell only 8.2 Å wide, so its barrier may depend on that width.", "r²SCAN": 0.72, "PBEsol": 0.88, "RPBE": 0.63}, {"member": "W (bcc)", "r²SCAN": 3.53, "PBEsol": 3.41, "RPBE": 3.23}, {"member": "Ir (fcc)", "r²SCAN": 2.28, "PBEsol": 2.32, "RPBE": 2.04}, {"member": "Au (fcc)", "r²SCAN": 0.49, "PBEsol": 0.62, "RPBE": 0.39}], "agreement": {"margin": 0.05, "all methods": {"on_each_member's_sign": {"agree": 8, "disagree": 0}, "on_each_pair's_order": {"agree": 26, "disagree": 1, "too_close_to_tell": 1}}, "PBEsol against r²SCAN": {"on_each_member's_sign": {"agree": 8, "disagree": 0}, "on_each_pair's_order": {"agree": 26, "disagree": 1, "too_close_to_tell": 1}, "mean_difference": 0.0138, "mean_absolute_difference_as_percent_of_the_mean_size": 6.2, "mean_absolute_difference_in_changes_between_members_as_percent_of_their_mean_size": 10.6}, "RPBE against r²SCAN": {"on_each_member's_sign": {"agree": 8, "disagree": 0}, "on_each_pair's_order": {"agree": 28, "disagree": 0}, "mean_difference": -0.17, "mean_absolute_difference_as_percent_of_the_mean_size": 10.9, "mean_absolute_difference_in_changes_between_members_as_percent_of_their_mean_size": 6.6}}}, {"quantity": "segregation energy of the lowest state, in eV (negative where it's bound)", "methods_and_checks": ["r²SCAN forms and saddles in the DFT code, from a learned potential's search, with the other methods as single points on those structures, scaled to their own lattices. They're at 0 K, with one defect in a small periodic cell. Each activation energy counts from the lowest state in its own cell, so a boundary that binds the mover can have a higher one than the crystal and still carry more. H, B, C, N and O were made to travel only as interstitials. This sort missed its lab check, of activation energies in metals. Differences between guests in one metal were off by 0.41 eV, or 148% of their measured size. Differences between metals' self-diffusion were off by 0.50 eV, or 54% of their measured size. Most guests' measurements are of the triple product, which includes segregation, and were compared with the route's top over the guest in the perfect crystal. The median of three of our higher-energy boundaries stood for a polycrystal. Each was taken in its easiest direction, though a real polycrystal needs the harder ones too."], "members": [{"member": "Al (fcc)", "r²SCAN": -0.34, "PBEsol": -0.3, "RPBE": -0.29}, {"member": "Cu (fcc)", "r²SCAN": -0.38, "PBEsol": -0.38, "RPBE": -0.35}, {"member": "Mo (bcc)", "note": "For Si as an interstitial, or on a site beside an interstitial Mo atom, at the boundary: in this narrow cell it can travel through its periodic image, by a closed row of displaced atoms or by leaving a part of itself behind, which is no lone defect's route. Such forms, and the hops whose proposed paths do so, were set aside. ", "r²SCAN": -1.4, "PBEsol": -1.27, "RPBE": -1.35}, {"member": "Rh (fcc)", "note": "For Si in place of Rh, with one Rh vacancy, at the boundary: in this narrow cell it can travel through its periodic image, by a closed row of displaced atoms or by leaving a part of itself behind, which is no lone defect's route. Such forms, and the hops whose proposed paths do so, were set aside. ", "r²SCAN": -0.91, "PBEsol": -0.95, "RPBE": -0.88}, {"member": "Ag (fcc)", "note": "For Si as an interstitial, or on a site beside an interstitial Ag atom, at the boundary: its highest hop along [1-20] moves 5 atoms at once, by 8.2 Å in all, in a cell only 8.2 Å wide, so its barrier may depend on that width.", "r²SCAN": -0.55, "PBEsol": -0.69, "RPBE": -0.55}, {"member": "W (bcc)", "r²SCAN": -2.29, "PBEsol": -2.06, "RPBE": -2.14}, {"member": "Ir (fcc)", "r²SCAN": -1.28, "PBEsol": -1.28, "RPBE": -1.21}, {"member": "Au (fcc)", "r²SCAN": -1.03, "PBEsol": -1.0, "RPBE": -0.88}], "agreement": {"margin": 0.05, "all methods": {"on_each_member's_sign": {"agree": 8, "disagree": 0}, "on_each_pair's_order": {"agree": 25, "disagree": 0, "too_close_to_tell": 3}}, "PBEsol against r²SCAN": {"on_each_member's_sign": {"agree": 8, "disagree": 0}, "on_each_pair's_order": {"agree": 25, "disagree": 0, "too_close_to_tell": 3}, "mean_difference": 0.0313, "mean_absolute_difference_as_percent_of_the_mean_size": 7.5, "mean_absolute_difference_in_changes_between_members_as_percent_of_their_mean_size": 17.0}, "RPBE against r²SCAN": {"on_each_member's_sign": {"agree": 8, "disagree": 0}, "on_each_pair's_order": {"agree": 26, "disagree": 0, "too_close_to_tell": 2}, "mean_difference": 0.0662, "mean_absolute_difference_as_percent_of_the_mean_size": 6.5, "mean_absolute_difference_in_changes_between_members_as_percent_of_their_mean_size": 8.4}}}, {"quantity": "activation energy in the easiest direction less the perfect crystal's, in eV", "methods_and_checks": ["r²SCAN forms and saddles in the DFT code, from a learned potential's search, with the other methods as single points on those structures, scaled to their own lattices. They're at 0 K, with one defect in a small periodic cell. Each activation energy counts from the lowest state in its own cell, so a boundary that binds the mover can have a higher one than the crystal and still carry more. H, B, C, N and O were made to travel only as interstitials. This sort missed its lab check, of activation energies in metals. Differences between guests in one metal were off by 0.41 eV, or 148% of their measured size. Differences between metals' self-diffusion were off by 0.50 eV, or 54% of their measured size. Most guests' measurements are of the triple product, which includes segregation, and were compared with the route's top over the guest in the perfect crystal. The median of three of our higher-energy boundaries stood for a polycrystal. Each was taken in its easiest direction, though a real polycrystal needs the harder ones too."], "members": [{"member": "Al (fcc)", "r²SCAN": -0.73, "PBEsol": -0.78, "RPBE": -0.66}, {"member": "Cu (fcc)", "r²SCAN": -0.95, "PBEsol": -1.02, "RPBE": -0.82}, {"member": "Mo (bcc)", "note": "For Si as an interstitial, or on a site beside an interstitial Mo atom, at the boundary: in this narrow cell it can travel through its periodic image, by a closed row of displaced atoms or by leaving a part of itself behind, which is no lone defect's route. Such forms, and the hops whose proposed paths do so, were set aside. ", "r²SCAN": -1.76, "PBEsol": -1.65, "RPBE": -1.49}, {"member": "Rh (fcc)", "note": "For Si in place of Rh, with one Rh vacancy, at the boundary: in this narrow cell it can travel through its periodic image, by a closed row of displaced atoms or by leaving a part of itself behind, which is no lone defect's route. Such forms, and the hops whose proposed paths do so, were set aside. ", "r²SCAN": -1.38, "PBEsol": -1.65, "RPBE": -1.29}, {"member": "Ag (fcc)", "note": "For Si as an interstitial, or on a site beside an interstitial Ag atom, at the boundary: its highest hop along [1-20] moves 5 atoms at once, by 8.2 Å in all, in a cell only 8.2 Å wide, so its barrier may depend on that width.", "r²SCAN": -0.44, "PBEsol": -0.48, "RPBE": -0.34}, {"member": "W (bcc)", "r²SCAN": -1.72, "PBEsol": -1.57, "RPBE": -1.45}, {"member": "Ir (fcc)", "r²SCAN": -0.93, "PBEsol": -1.29, "RPBE": -0.95}, {"member": "Au (fcc)", "r²SCAN": 0.2, "PBEsol": 0.0, "RPBE": 0.18}], "agreement": {"margin": 0.05, "all methods": {"on_each_member's_sign": {"agree": 7, "disagree": 0, "too_close_to_tell": 1}, "on_each_pair's_order": {"agree": 24, "disagree": 1, "too_close_to_tell": 3}}, "PBEsol against r²SCAN": {"on_each_member's_sign": {"agree": 7, "disagree": 0, "too_close_to_tell": 1}, "on_each_pair's_order": {"agree": 24, "disagree": 1, "too_close_to_tell": 3}, "mean_difference": -0.0913, "mean_absolute_difference_as_percent_of_the_mean_size": 15.4, "mean_absolute_difference_in_changes_between_members_as_percent_of_their_mean_size": 27.0}, "RPBE against r²SCAN": {"on_each_member's_sign": {"agree": 8, "disagree": 0}, "on_each_pair's_order": {"agree": 26, "disagree": 0, "too_close_to_tell": 2}, "mean_difference": 0.111, "mean_absolute_difference_as_percent_of_the_mean_size": 12.0, "mean_absolute_difference_in_changes_between_members_as_percent_of_their_mean_size": 16.6}}}, {"quantity": "activation energy of that mover's dilute flux in the easiest direction less the perfect crystal's, in eV (with the segregation energy counted)", "methods_and_checks": ["r²SCAN forms and saddles in the DFT code, from a learned potential's search, with the other methods as single points on those structures, scaled to their own lattices. They're at 0 K, with one defect in a small periodic cell. Each activation energy counts from the lowest state in its own cell, so a boundary that binds the mover can have a higher one than the crystal and still carry more. H, B, C, N and O were made to travel only as interstitials. This sort missed its lab check, of activation energies in metals. Differences between guests in one metal were off by 0.41 eV, or 148% of their measured size. Differences between metals' self-diffusion were off by 0.50 eV, or 54% of their measured size. Most guests' measurements are of the triple product, which includes segregation, and were compared with the route's top over the guest in the perfect crystal. The median of three of our higher-energy boundaries stood for a polycrystal. Each was taken in its easiest direction, though a real polycrystal needs the harder ones too."], "members": [{"member": "Al (fcc)", "r²SCAN": -1.07, "PBEsol": -1.08, "RPBE": -0.94}, {"member": "Cu (fcc)", "r²SCAN": -1.33, "PBEsol": -1.4, "RPBE": -1.17}, {"member": "Mo (bcc)", "note": "For Si as an interstitial, or on a site beside an interstitial Mo atom, at the boundary: in this narrow cell it can travel through its periodic image, by a closed row of displaced atoms or by leaving a part of itself behind, which is no lone defect's route. Such forms, and the hops whose proposed paths do so, were set aside. ", "r²SCAN": -3.16, "PBEsol": -2.92, "RPBE": -2.84}, {"member": "Rh (fcc)", "note": "For Si in place of Rh, with one Rh vacancy, at the boundary: in this narrow cell it can travel through its periodic image, by a closed row of displaced atoms or by leaving a part of itself behind, which is no lone defect's route. Such forms, and the hops whose proposed paths do so, were set aside. ", "r²SCAN": -2.29, "PBEsol": -2.6, "RPBE": -2.17}, {"member": "Ag (fcc)", "note": "For Si as an interstitial, or on a site beside an interstitial Ag atom, at the boundary: its highest hop along [1-20] moves 5 atoms at once, by 8.2 Å in all, in a cell only 8.2 Å wide, so its barrier may depend on that width.", "r²SCAN": -0.99, "PBEsol": -1.17, "RPBE": -0.89}, {"member": "W (bcc)", "r²SCAN": -4.02, "PBEsol": -3.63, "RPBE": -3.59}, {"member": "Ir (fcc)", "r²SCAN": -2.21, "PBEsol": -2.57, "RPBE": -2.15}, {"member": "Au (fcc)", "r²SCAN": -0.83, "PBEsol": -1.0, "RPBE": -0.7}], "agreement": {"margin": 0.05, "all methods": {"on_each_member's_sign": {"agree": 8, "disagree": 0}, "on_each_pair's_order": {"agree": 26, "disagree": 1, "too_close_to_tell": 1}}, "PBEsol against r²SCAN": {"on_each_member's_sign": {"agree": 8, "disagree": 0}, "on_each_pair's_order": {"agree": 26, "disagree": 1, "too_close_to_tell": 1}, "mean_difference": -0.0587, "mean_absolute_difference_as_percent_of_the_mean_size": 10.9, "mean_absolute_difference_in_changes_between_members_as_percent_of_their_mean_size": 22.8}, "RPBE against r²SCAN": {"on_each_member's_sign": {"agree": 8, "disagree": 0}, "on_each_pair's_order": {"agree": 26, "disagree": 0, "too_close_to_tell": 2}, "mean_difference": 0.181, "mean_absolute_difference_as_percent_of_the_mean_size": 9.1, "mean_absolute_difference_in_changes_between_members_as_percent_of_their_mean_size": 10.1}}}]}